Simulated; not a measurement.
{"series": "Adsorption of compounds of Hf on α-cristobalite SiO₂(101) with 2.4 OSiMe₃ and 2.4 OH per nm²", "what_changes": "the ligands", "about": "These values are gathered from the members' own records, and the series may have further members that aren't given here. A pair of members is compared in the methods that have both. The methods disagree on it if two put it in opposite orders, each by more than any stated margin, and it's otherwise too close to tell if one is within that margin. Signs are counted likewise. A percentage is null where the mean size is within the margin. Agreement between methods doesn't show that they're right.", "quantities": [{"quantity": "adsorption energy, in eV", "methods_and_checks": ["Plane-wave PAW DFT, with one adsorbate in a periodic slab's cell. A learned potential proposed the poses, r²SCAN+rVV10 relaxed the best, and the other functionals took its lowest structure, which they relaxed again on metals and left as it was elsewhere, so another form may be lower in them. Each value is for the lowest structure found in which the adsorbate stays whole, counted from the clean slab and the free adsorbate, and is negative for binding. A member that reacted in every start, or in effect in its lowest structure, is missing. Reactions weren't searched for and no barrier was calculated, so a member with no remark on a lower product may be only metastable too. Members can also differ in their cell, as each one's coverage shows, and unlike surfaces in their slab's thickness and in how fully they're ended."], "members": [{"member": "HfF4", "note": "0.6 per nm²; Hf bonded to the surface's O at 2.31 Å, hydrogen-bonded, reaching below the outermost atoms; its class is unchecked against measurements; its own record has a doubt", "r²SCAN+rVV10": -1.24, "rev-vdW-DF2": -0.89, "RPBE-D3": -0.74, "HSE06-D3": -1.16, "ωB97M-V": -1.22}, {"member": "HfCl4", "note": "0.6 per nm²; Hf bonded to the surface's O at 2.27 Å, hydrogen-bonded, reaching below the outermost atoms; its class is unchecked against measurements; its own record has a doubt", "r²SCAN+rVV10": -0.98, "rev-vdW-DF2": -0.75, "RPBE-D3": -0.59, "HSE06-D3": -1.1, "ωB97M-V": -1.15}, {"member": "HfBr4", "note": "0.6 per nm²; Hf bonded to the surface's O at 2.29 Å, hydrogen-bonded, reaching below the outermost atoms; its class is unchecked against measurements; its own record has a doubt", "r²SCAN+rVV10": -0.86, "rev-vdW-DF2": -0.58, "RPBE-D3": -0.49, "HSE06-D3": -1.08, "ωB97M-V": -1.07}, {"member": "HfI4", "note": "0.6 per nm²; no bond to the surface, reaching below the outermost atoms; its class is unchecked against measurements; its own record has a doubt", "r²SCAN+rVV10": -0.55, "rev-vdW-DF2": -0.46, "RPBE-D3": -0.56, "HSE06-D3": -0.83, "ωB97M-V": -0.69}, {"member": "Hf(OMe)4", "note": "0.6 per nm²; hydrogen-bonded, reaching below the outermost atoms; counted from the monomer, though its vapour can be largely dimers; its class is unchecked against measurements", "r²SCAN+rVV10": -0.95, "rev-vdW-DF2": -0.77, "RPBE-D3": -0.87, "HSE06-D3": -0.91, "ωB97M-V": -0.97}, {"member": "HfCp2Cl2", "note": "0.6 per nm²; hydrogen-bonded, reaching below the outermost atoms; its class is unchecked against measurements; its own record has a doubt", "r²SCAN+rVV10": -0.59, "rev-vdW-DF2": -0.49, "RPBE-D3": -0.51, "HSE06-D3": -0.69, "ωB97M-V": -0.75}, {"member": "HfCp2Me2", "note": "0.6 per nm²; no bond to the surface; its class is unchecked against measurements", "r²SCAN+rVV10": -0.54, "rev-vdW-DF2": -0.49, "RPBE-D3": -0.57, "HSE06-D3": -0.6, "ωB97M-V": -0.62}, {"member": "Hf(OEt)4", "note": "0.6 per nm²; hydrogen-bonded, reaching below the outermost atoms; counted from the monomer, though its vapour can be largely dimers; its class is unchecked against measurements", "r²SCAN+rVV10": -1.07, "rev-vdW-DF2": -0.87, "RPBE-D3": -0.93, "HSE06-D3": -1.06, "ωB97M-V": -1.18}, {"member": "Hf(MeCp)2Me(OMe)", "note": "0.6 per nm²; no bond to the surface, reaching below the outermost atoms; its class is unchecked against measurements", "r²SCAN+rVV10": -0.75, "rev-vdW-DF2": -0.65, "RPBE-D3": -0.76, "HSE06-D3": -0.81, "ωB97M-V": -0.9}, {"member": "HfCp(NMe2)3", "note": "0.6 per nm²; no bond to the surface; its class is unchecked against measurements; its own record has a doubt", "r²SCAN+rVV10": -0.77, "rev-vdW-DF2": -0.65, "RPBE-D3": -0.71, "HSE06-D3": -0.8, "ωB97M-V": -0.9}, {"member": "Hf(OiPr)4", "note": "0.6 per nm²; no bond to the surface, reaching below the outermost atoms; counted from the monomer, though its vapour can be largely dimers; its class is unchecked against measurements", "r²SCAN+rVV10": -0.88, "rev-vdW-DF2": -0.76, "RPBE-D3": -0.86, "HSE06-D3": -0.92, "ωB97M-V": -1.02}, {"member": "Hf(NEtMe)4", "note": "0.6 per nm²; no bond to the surface, reaching below the outermost atoms; its class is unchecked against measurements", "r²SCAN+rVV10": -0.9, "rev-vdW-DF2": -0.77, "RPBE-D3": -0.85, "HSE06-D3": -0.91, "ωB97M-V": -1.05}, {"member": "Hf(NEt2)4", "note": "0.6 per nm²; no bond to the surface, reaching below the outermost atoms; its class is unchecked against measurements", "r²SCAN+rVV10": -0.91, "rev-vdW-DF2": -0.76, "RPBE-D3": -0.85, "HSE06-D3": -0.92, "ωB97M-V": -1.1}], "agreement": {"margin": 0.05, "all methods": {"on_each_member's_sign": {"agree": 13, "disagree": 0}, "on_each_pair's_order": {"agree": 39, "disagree": 21, "too_close_to_tell": 18}}, "rev-vdW-DF2 against r²SCAN+rVV10": {"on_each_member's_sign": {"agree": 13, "disagree": 0}, "on_each_pair's_order": {"agree": 58, "disagree": 2, "too_close_to_tell": 18}, "mean_difference": 0.162, "mean_absolute_difference_as_percent_of_the_mean_size": 19.1, "mean_absolute_difference_in_changes_between_members_as_percent_of_their_mean_size": 40.1}, "RPBE-D3 against r²SCAN+rVV10": {"on_each_member's_sign": {"agree": 13, "disagree": 0}, "on_each_pair's_order": {"agree": 45, "disagree": 14, "too_close_to_tell": 19}, "mean_difference": 0.131, "mean_absolute_difference_as_percent_of_the_mean_size": 16.4, "mean_absolute_difference_in_changes_between_members_as_percent_of_their_mean_size": 76.9}, "HSE06-D3 against r²SCAN+rVV10": {"on_each_member's_sign": {"agree": 13, "disagree": 0}, "on_each_pair's_order": {"agree": 58, "disagree": 1, "too_close_to_tell": 19}, "mean_difference": -0.0615, "mean_absolute_difference_as_percent_of_the_mean_size": 9.6, "mean_absolute_difference_in_changes_between_members_as_percent_of_their_mean_size": 47.2}, "ωB97M-V against r²SCAN+rVV10": {"on_each_member's_sign": {"agree": 13, "disagree": 0}, "on_each_pair's_order": {"agree": 60, "disagree": 1, "too_close_to_tell": 17}, "mean_difference": -0.125, "mean_absolute_difference_as_percent_of_the_mean_size": 15.2, "mean_absolute_difference_in_changes_between_members_as_percent_of_their_mean_size": 30.1}}}]}